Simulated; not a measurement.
{"material": "P-62m NaO(10-10) on F-43m LiZnN(110)", "family": "junctions of semiconductors and insulators", "design": {"substrate": "LiZnN", "film": "NaO", "fit": 1}, "method": "One abrupt interface between two stoichiometric slabs in vacuum, at 0 K, with the film strained to the substrate. Indices are on the axes of each space group's standard setting. Each crystal was relaxed beforehand in r²SCAN+rVV10 in VASP. The learned potential PET-MAD ranked its faces and endings, and with D3 chose the arrangement, and but for magnetic metals and some other magnets set the film's thinning and inner displacements and each slab's far face, which DFT holds as they are. r²SCAN+rVV10 in our DFT code (PAW, 480 eV, dipole correction) relaxed up to 6 Å on each side of the interface, and the same atoms of each slab alone, for up to three pairs of endings. The values are those of the pair with the highest work of separation less the cost of its two cuts, which is the potential's less what the bare slabs gain in DFT. Band edges are those of the unstrained bulk crystals in HSE06, plus any spin–orbit shift from r²SCAN in VASP, lined up by the atoms' potentials in each slab's middle, and followed to the interface along any field there.", "check_against_measurements": {"summary": "The valence offsets were compared with published measurements on 103 pairs, whatever face was measured, and the conduction offsets on 40, many of them derived from measured gaps. They were 0.91 and 0.93 eV off (root mean square). Half of the valence offsets were within 0.38 eV, but 19 missed by over 1 eV, and the worst by 3.9 eV. Sorted afterwards, those with a face that is said to be made neutral by a partly filled plane, or with a warning of a field, did no better than predicting no change, and those with a gap of over 6 eV were about 1.2 eV off. The work and the dipole are unchecked. About a fifth of the library was added after this comparison: most of its magnets, ordered alloys and semimetals, every crystal of over 24 atoms, and those with Pr, Nd or a noble gas.", "properties": {"valence offset": {"bar": "missed, with a mean error in a change of 0.92 eV, against a bar of 0.35 and 1.76 for predicting no change", "least_change_taken_as_resolved": "0.95 eV"}, "conduction offset": {"bar": "missed, with a mean error in a change of 0.70 eV, against a bar of 0.35 and 1.42 for predicting no change", "least_change_taken_as_resolved": "0.95 eV"}}}, "known_limit": "Our DFT code often warns that a k-mesh, which is shifted off Γ, lacks the crystal's symmetry. For 107 bulk crystals with that warning, the HSE06 gaps were within 0.1 eV of VASP's. Its effect on the slabs is untested.", "warnings": ["Nothing tests how far the two crystals would react in time, or whether this interface could be grown. Other faces, endings or oxygen contents can give very different values."], "caution": "Some of these results are doubtful; see the notes after them.", "substrate": {"formula": "LiZnN", "space_group": "F-43m", "lattice_lengths_A": [4.86, 4.86, 4.86], "face": "(110)", "cells_in_the_ending": 1, "outer_planes_before_relaxing": "LiZnN, LiZnN at 1.7 Å", "on_the_relaxed_bare_face": "each element's outermost atom lies at a depth of 0.0 Å for Li, 0.4 Å for N and 0.6 Å for Zn", "hse06_gap_eV": 1.9, "r2scan_rvv10_gap_without_spin_orbit_coupling_eV": 1.03, "spin_orbit_coupling_included": true, "bare_ionisation_energy_eV": 4.47, "bare_electron_affinity_eV": 2.57}, "film": {"formula": "NaO", "space_group": "P-62m", "lattice_lengths_A": [6.106, 6.106, 4.4], "face": "(10-10)", "cells_in_the_ending": 1, "outer_planes_before_relaxing": "NaO₂, Na at 0.3 Å, Na₂O₂ at 1.9 Å", "on_the_relaxed_bare_face": "each element's outermost atom lies at a depth of 0.0 Å for O and 0.6 Å for Na", "note": "The lattice lengths are the unstrained crystal's, and the bare levels the strained film's.", "hse06_gap_eV": 3.98, "r2scan_rvv10_gap_without_spin_orbit_coupling_eV": 2.45, "spin_orbit_coupling_included": false, "bare_ionisation_energy_eV": 5.12, "bare_electron_affinity_eV": 1.15}, "fit": "2 cells of NaO(10-10) on 3 of LiZnN(110), with [1-210] along [1-1-2], in 50.1 Å² and 213 atoms; the film is strained by −2.5% and −4.3% in the plane and +2.0% along its normal", "values": {"valence_offset_eV": -1.82, "conduction_offset_eV": 0.26, "work_of_separation_J_per_m2": 1.34, "shortest_distance_across_A": 1.86, "interface_dipole_eV": -1.16, "alignment": "straddling (type I), with the lower conduction edge in LiZnN and the higher valence edge in LiZnN"}, "standard_errors": {}, "definitions": {"valence_offset_eV": "The film's valence edge less the substrate's.", "conduction_offset_eV": "The film's conduction edge less the substrate's.", "work_of_separation_J_per_m2": "The energy to part the interface into two relaxed slabs, with the film still strained.", "shortest_distance_across_A": "The shortest distance between an atom of the substrate and one of the film.", "interface_dipole_eV": "How far joining raises the film's levels against the substrate's, from where a common vacuum level puts them."}, "search": ["the learned potential PET-MAD, with D3's dispersion, relaxed 32 placings, and has a work of separation of 1.53 J/m² for this one", "LiZnN ends, before relaxing and in one cell of its face, in LiZnN, LiZnN at 1.7 Å", "NaO ends, before relaxing and in one cell of its face, in NaO₂, Na at 0.3 Å, Na₂O₂ at 1.9 Å"], "other_endings": [], "bonding": "shortest distance across 1.86 Å (O–Li, the film's atom first); contacts within 1.17 times their covalent radii and 0.7 Å of both atoms' shortest: O–Li 6.0 per nm² at 1.86–1.98 Å, O–Zn 2.0 per nm² at 2.04 Å, Na–N 8.0 per nm² at 2.45–2.71 Å, Na–Li 4.0 per nm² at 2.64–3.07 Å, Na–Zn 6.0 per nm² at 3.06–3.31 Å", "structure": {"cell_A": [[3.436, 4.86, 0.0], [-6.873, 4.86, 0.0], [0.0, 0.0, 57.6]], "symbols": "Li Zn N Li Zn N Li Zn N Li Zn N Li Zn N Li Zn N Li Zn N Li Zn N Li Zn N Li Zn N Li Zn N Li Zn N Li Zn N Li Zn N Li Zn N Li Zn N Li Zn N Li Zn N Li Zn N Li Zn N Li Zn N Li Zn N Li Zn N Li Zn N Li Zn N Li Zn N Li Zn N Li Zn N Li Zn N Li Zn N Li Zn N Li Zn N Li Zn N Li Zn N Li Zn N Li Zn N Li Zn N Li Zn N Li Zn N Na O O Na Na Na O O Na O O Na Na O O Na Na Na O O Na O O Na Na O O Na Na Na O O Na O O Na Na O O Na Na Na O O Na O O Na Na O O Na Na Na O O Na O O Na Na O O Na Na Na O O Na O O Na Na O O Na Na Na O O Na O O Na Na O O Na Na Na O O Na O O Na", "substrate_atoms": 117, "positions_from_the_learned_potential_A": [[-0.0, 4.86, 7.19], [-3.44, 7.51, 7.71], [-1.72, 8.48, 7.55], [-1.72, 7.24, 9.29], [-5.16, 4.84, 9.15], [-3.44, 6.07, 9.17], [-0.0, 0.0, 10.91], [-3.44, 2.45, 10.95], [-5.15, 3.65, 10.94], [-1.72, 7.29, 12.63], [-1.72, 4.86, 12.63], [-0.0, 6.07, 12.63], [-3.44, 4.86, 14.35], [-3.44, 7.29, 14.35], [-5.15, 3.64, 14.35], [-1.72, 7.29, 16.07], [-1.72, 4.86, 16.07], [-3.44, 6.07, 16.07], [-0.0, 4.86, 17.79], [-3.44, 7.29, 17.79], [-5.15, 3.64, 17.79], [-1.72, 7.29, 19.51], [-1.72, 4.86, 19.51], [-3.44, 6.07, 19.51], [-3.44, 4.86, 21.22], [-3.44, 2.43, 21.22], [-1.72, 8.5, 21.22], [-1.72, 7.29, 22.94], [-5.15, 4.86, 22.94], [-0.0, 6.07, 22.94], [-3.36, 4.88, 24.7], [-3.44, 7.3, 24.63], [-5.16, 3.65, 24.61], [-1.75, 7.28, 26.27], [-1.65, 4.86, 26.55], [-3.39, 6.06, 26.36], [-3.49, 4.95, 28.19], [-3.37, 7.42, 28.02], [-5.15, 3.7, 27.99], [-3.44, 4.86, 7.19], [0.0, 2.65, 7.71], [1.72, 3.62, 7.55], [-5.15, 7.24, 9.29], [1.72, 4.84, 9.15], [0.0, 1.21, 9.17], [-0.0, 4.86, 10.91], [-3.44, 7.31, 10.95], [1.72, 3.65, 10.94], [1.72, 2.43, 12.63], [-5.15, 4.86, 12.63], [-3.44, 6.07, 12.63], [0.0, 0.0, 14.35], [-0.0, 2.43, 14.35], [1.72, 3.64, 14.35], [-5.15, 7.29, 16.07], [-5.15, 4.86, 16.07], [0.0, 1.21, 16.07], [-3.44, 4.86, 17.79], [-0.0, 2.43, 17.79], [1.72, 3.64, 17.79], [-5.15, 7.29, 19.51], [-5.15, 4.86, 19.51], [-0.0, 1.21, 19.51], [0.0, 0.0, 21.22], [-3.44, 7.29, 21.22], [1.72, 3.64, 21.22], [1.72, 2.43, 22.94], [1.72, 4.86, 22.94], [-3.44, 6.07, 22.94], [3.41, 4.87, 24.68], [0.0, 2.44, 24.65], [1.72, 3.65, 24.63], [-5.09, 7.25, 26.33], [-5.12, 4.87, 26.34], [-0.01, 1.25, 26.38], [0.01, 0.02, 28.03], [-0.02, 2.82, 27.81], [1.77, 3.59, 27.95], [-0.0, 0.0, 7.19], [-3.44, 2.65, 7.71], [-1.72, 3.62, 7.55], [-1.72, 2.38, 9.29], [-1.72, 4.84, 9.15], [0.0, 6.07, 9.17], [-3.44, 4.86, 10.91], [0.0, 2.45, 10.95], [-1.72, 3.65, 10.94], [-1.72, 2.43, 12.63], [1.72, 4.86, 12.63], [-0.0, 1.21, 12.63], [-0.0, 4.86, 14.35], [-3.44, 2.43, 14.35], [-1.72, 3.64, 14.35], [-1.72, 2.43, 16.07], [1.72, 4.86, 16.07], [0.0, 6.07, 16.07], [-0.0, 0.0, 17.79], [-3.44, 2.43, 17.79], [-1.72, 3.64, 17.79], [-1.72, 2.43, 19.51], [1.72, 4.86, 19.51], [-0.0, 6.07, 19.51], [-0.0, 4.86, 21.22], [-0.0, 2.43, 21.22], [-1.72, 3.64, 21.22], [-1.72, 2.43, 22.94], [-1.72, 4.86, 22.94], [-0.0, 1.21, 22.94], [-0.04, 4.87, 24.66], [-3.44, 2.46, 24.62], [-1.71, 3.64, 24.66], [-1.76, 2.38, 26.31], [1.63, 4.86, 26.4], [-0.02, 6.1, 26.34], [0.77, 4.88, 29.02], [-3.52, 2.58, 27.9], [-1.79, 3.53, 28.17], [3.12, 4.95, 50.41], [-5.13, 5.53, 50.21], [-0.46, 2.23, 50.21], [0.08, 4.31, 50.15], [-1.72, 1.75, 48.44], [1.11, 2.12, 48.49], [-3.87, 8.33, 48.57], [1.77, 4.35, 48.57], [0.15, 4.4, 46.87], [-5.12, 5.55, 46.66], [-0.44, 2.25, 46.66], [2.99, 4.77, 46.53], [1.27, 2.35, 45.06], [-3.42, 7.96, 44.89], [1.28, 4.69, 44.89], [-1.57, 1.98, 44.72], [-0.01, 4.17, 43.09], [2.83, 4.55, 43.09], [-5.6, 5.92, 43.09], [0.03, 1.9, 43.1], [-1.57, 1.97, 41.46], [-3.42, 7.96, 41.3], [1.28, 4.69, 41.29], [1.27, 2.35, 41.13], [2.99, 4.78, 39.66], [-5.13, 5.53, 39.5], [-0.44, 2.26, 39.5], [0.14, 4.41, 39.33], [-1.73, 1.74, 37.7], [1.12, 2.12, 37.7], [-3.88, 8.35, 37.7], [1.75, 4.33, 37.7], [0.15, 4.4, 36.07], [-5.13, 5.53, 35.9], [-0.44, 2.26, 35.9], [2.99, 4.78, 35.74], [1.25, 2.36, 34.28], [-3.42, 7.96, 34.09], [1.29, 4.7, 34.15], [-1.56, 2.0, 33.91], [0.03, 4.21, 32.36], [2.86, 4.65, 32.43], [-5.62, 5.85, 32.17], [0.11, 1.99, 32.24], [-1.52, 2.17, 30.54], [-3.53, 6.24, 29.65], [1.42, 4.87, 30.74], [1.69, 2.62, 30.4], [-0.32, 7.38, 50.41], [-1.69, 3.1, 50.21], [-3.89, 4.66, 50.21], [-3.35, 6.74, 50.15], [-5.16, 4.18, 48.44], [-2.32, 4.55, 48.49], [-0.44, 5.9, 48.57], [-1.67, 6.78, 48.57], [-3.29, 6.83, 46.87], [-1.69, 3.12, 46.66], [-3.88, 4.68, 46.66], [-0.45, 7.2, 46.53], [-2.17, 4.78, 45.06], [0.02, 5.53, 44.89], [-2.15, 7.12, 44.89], [-5.01, 4.41, 44.72], [-3.44, 6.6, 43.09], [-0.6, 6.98, 43.09], [-2.16, 3.49, 43.09], [-3.4, 4.33, 43.1], [-5.01, 4.4, 41.46], [0.02, 5.53, 41.3], [-2.15, 7.12, 41.29], [-2.17, 4.78, 41.13], [-0.45, 7.21, 39.66], [-1.7, 3.1, 39.5], [-3.87, 4.69, 39.5], [-3.29, 6.84, 39.33], [-5.16, 4.17, 37.7], [-2.32, 4.55, 37.7], [-0.44, 5.92, 37.7], [-1.69, 6.76, 37.7], [-3.29, 6.83, 36.07], [-1.7, 3.1, 35.9], [-3.87, 4.69, 35.9], [-0.45, 7.21, 35.74], [-2.14, 4.74, 34.3], [0.04, 5.57, 34.12], [-2.17, 7.08, 34.11], [-5.01, 4.37, 33.94], [-3.53, 6.4, 32.5], [-0.61, 6.95, 32.32], [-2.11, 3.52, 32.27], [-3.45, 4.22, 32.24], [-5.02, 4.24, 30.4], [0.14, 5.66, 30.59], [-2.78, 7.11, 30.64], [-1.95, 4.9, 30.35]], "relaxed_positions_A": [[-0.0, 4.86, 7.19], [-3.44, 7.51, 7.71], [-1.72, 8.48, 7.55], [-1.72, 7.24, 9.29], [-5.16, 4.84, 9.15], [-3.44, 6.07, 9.17], [-0.0, 0.0, 10.91], [-3.44, 2.45, 10.95], [-5.15, 3.65, 10.94], [-1.72, 7.29, 12.63], [-1.72, 4.86, 12.63], [0.0, 6.07, 12.63], [-3.44, 4.86, 14.35], [-3.44, 7.29, 14.35], [-5.15, 3.64, 14.35], [-1.72, 7.29, 16.07], [-1.72, 4.86, 16.07], [-3.44, 6.07, 16.07], [0.0, 4.86, 17.79], [-3.44, 7.29, 17.79], [-5.15, 3.64, 17.79], [-1.72, 7.29, 19.51], [-1.72, 4.86, 19.51], [-3.44, 6.07, 19.51], [-3.44, 4.86, 21.22], [-3.44, 2.43, 21.22], [-1.72, 8.5, 21.22], [-1.72, 7.29, 22.94], [-5.15, 4.86, 22.94], [0.0, 6.07, 22.94], [-3.36, 4.88, 24.7], [-3.44, 7.3, 24.62], [-5.16, 3.65, 24.63], [-1.75, 7.27, 26.27], [-1.64, 4.85, 26.55], [-3.39, 6.06, 26.38], [-3.5, 4.96, 28.19], [-3.35, 7.42, 28.02], [-5.14, 3.71, 28.01], [-3.44, 4.86, 7.19], [0.0, 2.65, 7.71], [1.72, 3.62, 7.55], [-5.15, 7.24, 9.29], [1.72, 4.84, 9.15], [0.0, 1.21, 9.17], [-0.0, 4.86, 10.91], [-3.44, 7.31, 10.95], [1.72, 3.65, 10.94], [1.72, 2.43, 12.63], [-5.15, 4.86, 12.63], [-3.44, 6.07, 12.63], [0.0, 0.0, 14.35], [0.0, 2.43, 14.35], [1.72, 3.64, 14.35], [-5.15, 7.29, 16.07], [-5.15, 4.86, 16.07], [0.0, 1.21, 16.07], [-3.44, 4.86, 17.79], [0.0, 2.43, 17.79], [1.72, 3.64, 17.79], [-5.15, 7.29, 19.51], [-5.15, 4.86, 19.51], [0.0, 1.21, 19.51], [0.0, 0.0, 21.22], [-3.44, 7.29, 21.22], [1.72, 3.64, 21.22], [1.72, 2.43, 22.94], [1.72, 4.86, 22.94], [-3.44, 6.07, 22.94], [3.41, 4.87, 24.68], [0.01, 2.45, 24.65], [1.72, 3.65, 24.64], [-5.08, 7.25, 26.35], [-5.12, 4.86, 26.34], [-0.01, 1.24, 26.4], [0.01, 0.02, 28.04], [-0.01, 2.8, 27.81], [1.77, 3.59, 27.98], [-0.0, 0.0, 7.19], [-3.44, 2.65, 7.71], [-1.72, 3.62, 7.55], [-1.72, 2.38, 9.29], [-1.72, 4.84, 9.15], [0.0, 6.07, 9.17], [-3.44, 4.86, 10.91], [0.0, 2.45, 10.95], [-1.72, 3.65, 10.94], [-1.72, 2.43, 12.63], [1.72, 4.86, 12.63], [0.0, 1.21, 12.63], [0.0, 4.86, 14.35], [-3.44, 2.43, 14.35], [-1.72, 3.64, 14.35], [-1.72, 2.43, 16.07], [1.72, 4.86, 16.07], [0.0, 6.07, 16.07], [0.0, 0.0, 17.79], [-3.44, 2.43, 17.79], [-1.72, 3.64, 17.79], [-1.72, 2.43, 19.51], [1.72, 4.86, 19.51], [0.0, 6.07, 19.51], [0.0, 4.86, 21.22], [0.0, 2.43, 21.22], [-1.72, 3.64, 21.22], [-1.72, 2.43, 22.94], [-1.72, 4.86, 22.94], [0.0, 1.21, 22.94], [-0.04, 4.88, 24.66], [-3.44, 2.47, 24.62], [-1.71, 3.64, 24.67], [-1.76, 2.37, 26.31], [1.63, 4.84, 26.4], [-0.02, 6.1, 26.36], [0.77, 4.88, 29.02], [-3.52, 2.58, 27.9], [-1.79, 3.53, 28.2], [3.1, 4.92, 50.46], [-5.14, 5.5, 50.26], [-0.47, 2.2, 50.26], [0.07, 4.28, 50.2], [-1.74, 1.72, 48.49], [1.1, 2.09, 48.55], [-3.89, 8.3, 48.62], [1.75, 4.32, 48.62], [0.13, 4.37, 46.92], [-5.14, 5.53, 46.72], [-0.46, 2.22, 46.71], [2.97, 4.75, 46.58], [1.25, 2.32, 45.11], [-3.43, 7.93, 44.94], [1.27, 4.67, 44.95], [-1.59, 1.95, 44.78], [-0.02, 4.14, 43.15], [2.82, 4.53, 43.15], [-5.62, 5.89, 43.14], [0.02, 1.88, 43.15], [-1.59, 1.95, 41.52], [-3.43, 7.93, 41.35], [1.27, 4.66, 41.34], [1.26, 2.32, 41.18], [2.97, 4.75, 39.72], [-5.15, 5.5, 39.55], [-0.45, 2.24, 39.55], [0.13, 4.38, 39.38], [-1.74, 1.71, 37.75], [1.1, 2.1, 37.75], [-3.9, 8.32, 37.75], [1.74, 4.31, 37.76], [0.13, 4.38, 36.12], [-5.15, 5.5, 35.95], [-0.45, 2.23, 35.95], [2.97, 4.75, 35.79], [1.24, 2.33, 34.3], [-3.43, 7.94, 34.15], [1.27, 4.67, 34.19], [-1.58, 1.97, 33.92], [0.01, 4.19, 32.37], [2.85, 4.61, 32.43], [-5.63, 5.84, 32.25], [0.11, 1.97, 32.26], [-1.53, 2.16, 30.51], [-3.52, 6.25, 29.69], [1.41, 4.85, 30.77], [1.67, 2.61, 30.36], [-0.34, 7.35, 50.46], [-1.71, 3.07, 50.26], [-3.91, 4.63, 50.26], [-3.37, 6.71, 50.2], [-5.17, 4.15, 48.49], [-2.34, 4.52, 48.55], [-0.45, 5.88, 48.62], [-1.69, 6.75, 48.62], [-3.3, 6.8, 46.92], [-1.7, 3.1, 46.72], [-3.89, 4.65, 46.71], [-0.46, 7.18, 46.58], [-2.18, 4.75, 45.11], [0.0, 5.5, 44.94], [-2.17, 7.1, 44.95], [-5.03, 4.38, 44.78], [-3.46, 6.57, 43.15], [-0.62, 6.96, 43.15], [-2.18, 3.46, 43.14], [-3.42, 4.31, 43.15], [-5.02, 4.38, 41.52], [0.0, 5.5, 41.35], [-2.17, 7.09, 41.34], [-2.18, 4.75, 41.18], [-0.46, 7.18, 39.72], [-1.71, 3.07, 39.55], [-3.89, 4.67, 39.55], [-3.31, 6.81, 39.38], [-5.18, 4.14, 37.75], [-2.34, 4.53, 37.75], [-0.46, 5.89, 37.75], [-1.7, 6.74, 37.76], [-3.31, 6.81, 36.12], [-1.71, 3.07, 35.95], [-3.89, 4.66, 35.95], [-0.46, 7.18, 35.79], [-2.16, 4.72, 34.32], [0.02, 5.55, 34.17], [-2.19, 7.06, 34.16], [-5.02, 4.35, 33.96], [-3.54, 6.39, 32.51], [-0.64, 6.94, 32.31], [-2.13, 3.5, 32.3], [-3.45, 4.21, 32.3], [-5.0, 4.24, 30.4], [0.13, 5.65, 30.61], [-2.76, 7.13, 30.68], [-1.94, 4.9, 30.31]], "largest_force_eV_per_A": 0.014}, "notes_on_the_results": {"warnings": ["The joined cell has rearranged, moving an atom of Li in LiZnN by 1.2 Å and an atom of O in NaO by 1.9 Å, and another search could end elsewhere.", "The crystals have begun to react or mix, and the values include that. These atoms have lost at least half of their shortest bonds to their own crystal, and are bonded to the other: 1 Li of LiZnN (from N to O).", "Alone, the slab of NaO has rearranged, moving an atom of O by 1.8 Å, much as in the joined cell. Its bare levels are that slab's, and the work is measured against it."]}, "run_times": ["structure search with the learned potential PET-MAD and D3 (213 atoms): 557 s on 16 vCPUs (AMD EPYC).", "r²SCAN+rVV10 potentials and edges of a bulk crystal in our DFT code, 2 runs (3 to 12 atoms): 3 to 7 s each on 16 vCPUs (AMD EPYC).", "HSE06 band edges of a bulk crystal in our DFT code, 2 runs (3 to 12 atoms): 5 to 8 s each on 16 vCPUs (AMD EPYC).", "r²SCAN+rVV10 relaxation of a slab in our DFT code, 3 runs (96 to 213 atoms): 70 to 858 s each on 16 vCPUs (AMD EPYC, Intel Xeon).", "r²SCAN+rVV10 single point of a slab in our DFT code, 3 runs (96 to 213 atoms): 104 to 423 s each on 16 vCPUs (AMD EPYC, Intel Xeon)."]}